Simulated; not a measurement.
{"material": "I4mm BaSrTi₂O₆(110) [perovskite (100)] on Pnma CaZrO₃(010)", "family": "junctions of semiconductors and insulators", "design": {"substrate": "CaZrO3", "film": "BaSrTi2O6", "fit": 1}, "method": "One abrupt interface between two stoichiometric slabs in vacuum, at 0 K, with the film strained to the substrate. Indices are on the axes of each space group's standard setting. Each crystal was relaxed beforehand in r²SCAN+rVV10 in VASP. The learned potential PET-MAD ranked its faces and endings, and with D3 chose the arrangement, and but for magnetic metals and some other magnets set the film's thinning and inner displacements and each slab's far face, which DFT holds as they are. r²SCAN+rVV10 in our DFT code (PAW, 480 eV, dipole correction) relaxed up to 6 Å on each side of the interface, and the same atoms of each slab alone, for up to three pairs of endings. The values are those of the pair with the highest work of separation less the cost of its two cuts, which is the potential's less what the bare slabs gain in DFT. Band edges are those of the unstrained bulk crystals in HSE06, plus any spin–orbit shift from r²SCAN in VASP, lined up by the atoms' potentials in each slab's middle, and followed to the interface along any field there.", "check_against_measurements": {"summary": "The valence offsets were compared with published measurements on 103 pairs, whatever face was measured, and the conduction offsets on 40, many of them derived from measured gaps. They were 0.91 and 0.93 eV off (root mean square). Half of the valence offsets were within 0.38 eV, but 19 missed by over 1 eV, and the worst by 3.9 eV. Sorted afterwards, those with a face that is said to be made neutral by a partly filled plane, or with a warning of a field, did no better than predicting no change, and those with a gap of over 6 eV were about 1.2 eV off. The work and the dipole are unchecked. About a fifth of the library was added after this comparison: most of its magnets, ordered alloys and semimetals, every crystal of over 24 atoms, and those with Pr, Nd or a noble gas.", "properties": {"valence offset": {"bar": "missed, with a mean error in a change of 0.92 eV, against a bar of 0.35 and 1.76 for predicting no change", "least_change_taken_as_resolved": "0.95 eV"}, "conduction offset": {"bar": "missed, with a mean error in a change of 0.70 eV, against a bar of 0.35 and 1.42 for predicting no change", "least_change_taken_as_resolved": "0.95 eV"}}}, "known_limit": "Our DFT code often warns that a k-mesh, which is shifted off Γ, lacks the crystal's symmetry. For 107 bulk crystals with that warning, the HSE06 gaps were within 0.1 eV of VASP's. Its effect on the slabs is untested.", "warnings": ["BaSrTi₂O₆ is a small ordered cell, which stands for a crystal whose mixed atoms are usually disordered. Its gap and band edges may differ from a random one's by a few tenths of an eV.", "Nothing tests how far the two crystals would react in time, or whether this interface could be grown. Other faces, endings or oxygen contents can give very different values."], "substrate": {"formula": "CaZrO3", "space_group": "Pnma", "lattice_lengths_A": [5.766, 7.999, 5.572], "face": "(010)", "cells_in_the_ending": 1, "outer_planes_before_relaxing": "Ca₂O₂, O₂ at 1.5 Å, Zr₂ at 2.0 Å, O₂ at 2.5 Å", "on_the_relaxed_bare_face": "each element's outermost atom lies at a depth of 0.0 Å for O, 0.2 Å for Ca and 1.9 Å for Zr", "hse06_gap_eV": 5.63, "r2scan_rvv10_gap_without_spin_orbit_coupling_eV": 4.57, "spin_orbit_coupling_included": true, "bare_ionisation_energy_eV": 5.85, "bare_electron_affinity_eV": 0.22}, "film": {"formula": "BaSrTi2O6", "space_group": "I4mm", "lattice_lengths_A": [5.577, 5.577, 7.928], "face": "(110)", "cells_in_the_ending": 1, "outer_planes_before_relaxing": "Ti₂O₄, BaSrO₂ at 2.0 Å", "on_the_relaxed_bare_face": "each element's outermost atom lies at a depth of 0.0 Å for O, 0.1 Å for Ti, 1.8 Å for Sr and 1.9 Å for Ba", "note": "The lattice lengths are the unstrained crystal's, and the bare levels the strained film's.", "hse06_gap_eV": 3.31, "r2scan_rvv10_gap_without_spin_orbit_coupling_eV": 2.23, "spin_orbit_coupling_included": true, "bare_ionisation_energy_eV": 7.3, "bare_electron_affinity_eV": 4.0}, "fit": "1 cell of BaSrTi₂O₆(110) on 1 of CaZrO₃(010), with [1-1-1] along [001], in 32.1 Å² and 100 atoms; the film is strained by +3.1% and −0.4% in the plane and −0.6% along its normal", "values": {"valence_offset_eV": 0.49, "conduction_offset_eV": -1.84, "work_of_separation_J_per_m2": 2.94, "shortest_distance_across_A": 1.91, "interface_dipole_eV": 1.94, "alignment": "straddling (type I), with the lower conduction edge in BaSrTi₂O₆ and the higher valence edge in BaSrTi₂O₆"}, "standard_errors": {}, "definitions": {"valence_offset_eV": "The film's valence edge less the substrate's.", "conduction_offset_eV": "The film's conduction edge less the substrate's.", "work_of_separation_J_per_m2": "The energy to part the interface into two relaxed slabs, with the film still strained.", "shortest_distance_across_A": "The shortest distance between an atom of the substrate and one of the film.", "interface_dipole_eV": "How far joining raises the film's levels against the substrate's, from where a common vacuum level puts them."}, "search": ["the learned potential PET-MAD, with D3's dispersion, relaxed 64 placings of 4 pairs of endings, and has a work of separation of 3.05 J/m² for this one", "CaZrO₃ ends, before relaxing and in one cell of its face, in Ca₂O₂, O₂ at 1.5 Å, Zr₂ at 2.0 Å, O₂ at 2.5 Å", "BaSrTi₂O₆ ends, before relaxing and in one cell of its face, in Ti₂O₄, BaSrO₂ at 2.0 Å", "BaSrTi₂O₆'s indices are on its ordered cell's axes, and its (110) is the (100) face of its parent perovskite"], "other_endings": ["in the same DFT with CaZrO₃ ending in O₂, Zr₂ at 0.5 Å, O₂ at 0.9 Å, Ca₂O₂ at 2.5 Å and BaSrTi₂O₆ ending in BaSrO₂, Ti₂O₄ at 2.0 Å, which ranks 0.50 J/m² behind: valence offset +0.28 eV, conduction offset −2.05 eV, dipole −2.46 eV and work of separation 2.42 J/m², with a bare ionisation energy of 7.04 eV for CaZrO₃, a bare ionisation energy of 4.30 eV for BaSrTi₂O₆ and O–Zr nearest across (its joined cell's furthest atom, of O, moved 0.30 Å; less sure, for a field in a slab)", "in the same DFT with CaZrO₃ ending in O₂, Zr₂ at 0.5 Å, O₂ at 0.9 Å, Ca₂O₂ at 2.5 Å, which ranks 0.65 J/m² behind: valence offset +0.24 eV, conduction offset −2.09 eV, dipole +0.50 eV and work of separation 2.28 J/m², with a bare ionisation energy of 7.04 eV for CaZrO₃ and Ti–O nearest across (its joined cell's furthest atom, of O, moved 0.59 Å; less sure, for the start of a reaction or of mixing)"], "bonding": "shortest distance across 1.91 Å (Ti–O, the film's atom first); contacts within 1.17 times their covalent radii and 0.7 Å of both atoms' shortest: Ti–O 6.2 per nm² at 1.91–1.92 Å, O–Ca 18.7 per nm² at 2.46–2.60 Å", "structure": {"cell_A": [[5.572, 0.0, 0.0], [0.0, 5.766, 0.0], [0.0, 0.0, 51.2]], "symbols": "O O Zr Zr O O Ca Ca O O O O Zr Zr O O Ca Ca O O O O Zr Zr O O Ca Ca O O O O Zr Zr O O Ca Ca O O O O Zr Zr O O Ca Ca O O Ba Sr O O O Ti Ti O O O Ba Sr O O O Ti Ti O O O Ba Sr O O O Ti Ti O O O Ba Sr O O O Ti Ti O O O Ba Sr O O O Ti Ti O O O", "substrate_atoms": 50, "positions_from_the_learned_potential_A": [[3.85, 1.1, 6.73], [4.51, 3.98, 6.73], [2.91, 2.89, 7.15], [5.45, 0.01, 7.15], [1.6, 4.46, 7.51], [1.19, 1.58, 7.51], [2.65, 0.25, 8.95], [0.14, 3.14, 8.95], [3.41, 2.65, 9.07], [4.95, 5.53, 9.07], [1.1, 1.71, 10.59], [1.68, 4.6, 10.59], [0.0, 5.75, 11.08], [2.78, 2.86, 11.07], [4.48, 4.03, 11.52], [3.88, 1.15, 11.52], [2.86, 5.46, 13.06], [5.5, 2.58, 13.06], [2.19, 3.12, 13.06], [0.6, 0.24, 13.06], [3.88, 1.15, 14.61], [4.48, 4.03, 14.61], [2.79, 2.88, 15.06], [0.0, 0.0, 15.06], [1.69, 4.61, 15.52], [1.1, 1.73, 15.52], [2.71, 0.3, 17.06], [0.08, 3.18, 17.06], [3.38, 2.64, 17.06], [4.97, 5.53, 17.06], [1.1, 1.73, 18.61], [1.69, 4.61, 18.61], [0.0, 0.0, 19.06], [2.79, 2.88, 19.06], [4.48, 4.03, 19.52], [3.88, 1.15, 19.52], [2.87, 5.47, 21.08], [5.49, 2.58, 21.09], [2.17, 3.14, 21.05], [0.61, 0.25, 21.05], [3.89, 1.17, 22.6], [4.46, 4.05, 22.62], [2.75, 2.87, 23.04], [0.03, 5.76, 23.04], [1.74, 4.67, 23.48], [1.02, 1.8, 23.45], [2.75, 0.24, 25.16], [0.01, 3.14, 25.11], [3.26, 2.63, 25.05], [5.09, 5.54, 25.04], [5.54, 2.8, 44.46], [2.71, 5.72, 44.18], [2.8, 2.76, 44.47], [0.12, 5.7, 44.47], [1.41, 1.39, 42.52], [2.71, 2.81, 42.59], [5.49, 5.69, 42.59], [1.42, 4.22, 42.55], [4.21, 1.34, 42.57], [4.2, 4.27, 42.6], [2.76, 5.68, 40.55], [5.51, 2.81, 40.55], [0.03, 5.66, 40.58], [2.88, 2.81, 40.57], [4.24, 4.27, 38.63], [5.47, 5.69, 38.63], [2.68, 2.8, 38.63], [4.25, 1.34, 38.64], [1.46, 4.22, 38.63], [1.45, 1.38, 38.64], [5.54, 2.81, 36.68], [2.72, 5.72, 36.67], [2.83, 2.77, 36.68], [0.08, 5.68, 36.68], [1.45, 1.38, 34.71], [2.68, 2.8, 34.71], [5.47, 5.69, 34.71], [1.47, 4.22, 34.72], [4.25, 1.33, 34.71], [4.24, 4.27, 34.72], [2.75, 5.69, 32.76], [5.5, 2.83, 32.75], [0.04, 5.65, 32.76], [2.86, 2.8, 32.76], [4.21, 4.28, 30.76], [5.48, 5.69, 30.81], [2.67, 2.8, 30.82], [4.23, 1.33, 30.77], [1.42, 4.19, 30.85], [1.44, 1.38, 30.85], [5.56, 2.82, 28.88], [2.74, 5.7, 28.92], [2.69, 2.79, 28.84], [0.18, 5.67, 28.85], [1.2, 1.44, 26.64], [2.82, 2.99, 26.89], [5.48, 0.1, 26.9], [1.52, 4.31, 26.67], [4.02, 1.17, 27.11], [4.23, 4.14, 27.05]], "relaxed_positions_A": [[3.85, 1.1, 6.73], [4.51, 3.98, 6.73], [2.91, 2.89, 7.15], [5.45, 0.01, 7.15], [1.6, 4.46, 7.51], [1.19, 1.58, 7.51], [2.65, 0.25, 8.95], [0.14, 3.14, 8.95], [3.41, 2.65, 9.07], [4.95, 5.53, 9.07], [1.1, 1.71, 10.59], [1.68, 4.6, 10.59], [0.0, 5.75, 11.08], [2.78, 2.86, 11.07], [4.48, 4.03, 11.52], [3.88, 1.15, 11.52], [2.86, 5.46, 13.06], [5.5, 2.58, 13.06], [2.19, 3.12, 13.06], [0.6, 0.24, 13.06], [3.88, 1.15, 14.61], [4.48, 4.03, 14.61], [2.79, 2.88, 15.06], [0.0, 0.0, 15.06], [1.69, 4.61, 15.52], [1.1, 1.73, 15.52], [2.71, 0.3, 17.06], [0.08, 3.18, 17.06], [3.38, 2.64, 17.06], [4.97, 5.53, 17.06], [1.1, 1.73, 18.61], [1.69, 4.61, 18.61], [0.0, 0.0, 19.06], [2.79, 2.88, 19.06], [4.48, 4.03, 19.52], [3.88, 1.15, 19.52], [2.87, 5.46, 21.08], [5.48, 2.58, 21.08], [2.17, 3.13, 21.06], [0.62, 0.24, 21.05], [3.88, 1.16, 22.61], [4.47, 4.04, 22.63], [2.75, 2.87, 23.04], [0.03, 5.76, 23.04], [1.74, 4.66, 23.5], [1.03, 1.79, 23.47], [2.75, 0.24, 25.17], [0.02, 3.15, 25.11], [3.26, 2.63, 25.06], [5.09, 5.55, 25.05], [5.54, 2.81, 44.47], [2.71, 5.72, 44.19], [2.8, 2.76, 44.48], [0.13, 5.7, 44.48], [1.41, 1.4, 42.53], [2.71, 2.81, 42.6], [5.5, 5.7, 42.6], [1.42, 4.22, 42.56], [4.22, 1.34, 42.58], [4.21, 4.27, 42.61], [2.76, 5.69, 40.56], [5.51, 2.81, 40.56], [0.03, 5.66, 40.59], [2.89, 2.81, 40.58], [4.24, 4.27, 38.64], [5.47, 5.69, 38.64], [2.69, 2.81, 38.64], [4.25, 1.34, 38.65], [1.47, 4.22, 38.64], [1.45, 1.39, 38.65], [5.54, 2.81, 36.69], [2.72, 5.72, 36.68], [2.83, 2.77, 36.69], [0.08, 5.68, 36.69], [1.45, 1.39, 34.72], [2.69, 2.81, 34.72], [5.47, 5.69, 34.72], [1.47, 4.22, 34.73], [4.25, 1.34, 34.72], [4.24, 4.27, 34.73], [2.76, 5.69, 32.77], [5.51, 2.84, 32.76], [0.04, 5.66, 32.77], [2.87, 2.8, 32.77], [4.21, 4.29, 30.77], [5.48, 5.69, 30.81], [2.67, 2.81, 30.82], [4.23, 1.33, 30.78], [1.42, 4.2, 30.86], [1.44, 1.38, 30.86], [5.56, 2.82, 28.88], [2.74, 5.71, 28.92], [2.7, 2.79, 28.86], [0.17, 5.68, 28.86], [1.21, 1.44, 26.66], [2.82, 2.99, 26.89], [5.48, 0.11, 26.9], [1.51, 4.31, 26.69], [4.02, 1.18, 27.12], [4.23, 4.15, 27.06]], "largest_force_eV_per_A": 0.02}, "notes_on_the_results": {"warnings": ["In the slab of BaSrTi₂O₆, the elements' potentials have shifted from the bulk's by amounts that differ by 0.28 eV, and their mean places its edges."]}, "run_times": ["structure search with the learned potential PET-MAD and D3 (100 atoms): 333 s on 16 vCPUs (AMD EPYC).", "r²SCAN+rVV10 potentials and edges of a bulk crystal in our DFT code, 2 runs (10 to 20 atoms): 6 to 10 s each on 16 vCPUs (AMD EPYC).", "HSE06 band edges of a bulk crystal in our DFT code (20 atoms): 22 s on 60 vCPUs (AMD EPYC).", "HSE06 band edges of a bulk crystal in our DFT code (10 atoms): 11 s on 16 vCPUs (AMD EPYC).", "r²SCAN+rVV10 relaxation of a slab in our DFT code, 7 runs (50 to 100 atoms): 54 to 706 s each on 16 vCPUs (AMD EPYC, Intel Xeon).", "r²SCAN+rVV10 single point of a slab in our DFT code, 7 runs (50 to 100 atoms): 16 to 233 s each on 16 vCPUs (AMD EPYC, Intel Xeon)."]}